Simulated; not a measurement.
{"property": "ideal tensile strength", "host": "BN", "host_structure": "wurtzite", "load": "tension along [1 0 -1 0]", "series": ["Ideal strengths of wurtzite BN", "The ideal strength of wurtzite crystals in tension along [1 0 -1 0]"], "definition": "The crystal is stretched along [1 0 -1 0], which is z, with its atoms and the other five stresses relaxed. The x axis is along [-1 2 -1 0]. The ideal strength is the first peak of the true stress against the engineering strain, along a path that keeps the cell's periodicity and the symmetry that the load leaves. It is an upper bound for a crystal with no defects, and real ones usually fail far below it.", "method": "r²SCAN, PBEsol and RPBE each relaxed the crystal and followed its own path, in VASP 6.6.1 (a patched build), in a cell of 4 atoms with 5,184 k-points and Gaussian smearing of 0.1 eV. All values are from plane waves to 600 eV and the PAW datasets B_GW and N_GW_new. Stresses were corrected for the basis's Pulay stress. An optimiser of ours relaxed whatever the load's symmetry leaves free, until what was left should change the stress by about 1% or 0.02 GPa, though a point, even the peak, can be some 6% high where the crystal is about to give way. The highest point was then nudged, within that symmetry, and relaxed again more tightly. A fall of under 2% or 0.03 GPa isn't counted as a peak. The peak is the highest calculated point, so its strain can be off by half a step, and its stress can be about 2% low. HSE06 is a single point at r²SCAN's peak, on 375 k-points. Its stress is the slope of its energy along that path, with r²SCAN's change to the finer mesh added, so it only estimates its own peak. The runs had no spin. r²SCAN's path was tested near its highest stress, and further back if it was unstable there. The test took the phonons by finite displacements (Phonopy), at the 8 wavevectors of a supercell of 32 atoms with 108 k-points, and long waves in every direction from the elastic constants under that stress. It misses instabilities at other wavevectors, and any that has healed by that strain. Wavevectors are in the conventional cell's reciprocal vectors. Gaps are those on the k-mesh. There is no spin–orbit coupling, zero-point motion or temperature.", "known_errors": "On the cases calculated so far, the main method missed its check against published measurements, most of them taken from abstracts or at second hand: the limit in tension should be at least the strength of the best whiskers, nanowires and sheets, and was 2.4 times that at the median of 31 axes. But it was over 10% below in 5, mostly fcc metals along [1 1 0], whose measurements are themselves doubtful. Over all, the order was right in 84% of the pairs whose measurements differ by over 30%. In a sample of cases, a finer k-mesh with less smearing moved most peaks by under 1%, but several metals' by up to 7%. Where a curve pauses, the mesh can also decide whether that pause counts as the first peak, and so change the value severalfold. Single points in a second code, our DFT code, on the same structures gave most peak stresses within 2%, and all over 1 GPa within 6%. Where PBEsol's peak was estimated in the same way as HSE06's, as a test, it missed that functional's own by 1% at the median, but by over 10% in a few cases.", "peak_stress_GPa": {"r2SCAN": 66.2, "PBEsol": 72.0, "RPBE": 61.8, "HSE06": 74.7}, "agreement": "The methods span 12.9 GPa, or 19% of their mean size.", "strain_at_the_peak_percent": {"r2SCAN": 11.2, "PBEsol": 12.5, "RPBE": 11.7}, "how_the_path_ends": {"r2SCAN, PBEsol and RPBE": "The stress passes through a smooth peak."}, "earlier_instability": "In r²SCAN no tested phonon or long wave is clearly unstable at a strain of 10.0%, where the stress is 99% of its highest.", "peak_stress_over_modulus_under_this_load_r2SCAN": 0.07, "unstrained_crystal": {"space_group": "P6_3mc (186)", "conventional_cell_to_which_the_indices_refer": {"r2SCAN": {"a_ang": 2.544, "c_ang": 4.209, "gamma": 120.0}, "PBEsol": {"a_ang": 2.542, "c_ang": 4.204, "gamma": 120.0}, "RPBE": {"a_ang": 2.568, "c_ang": 4.245, "gamma": 120.0}}, "modulus_under_this_load_from_the_elastic_constants_r2SCAN_GPa": 952, "the_same_from_a_parabola_through_the_path's_first_three_points_r2SCAN_GPa": 952, "structure_r2SCAN": {"cell_ang": [[-1.272, 0.0, 2.203], [2.544, 0.0, 0.0], [0.0, 4.209, 0.0]], "atoms_ang": ["B 1.272 0.005 0.734", "B 0.000 2.109 1.469", "N 1.272 1.582 0.734", "N 0.000 3.686 1.469"]}}, "path_r2SCAN": {"columns": ["strain_percent", "stress_GPa", "energy_meV_per_atom", "volume_change_percent", "strain_along_x_percent", "strain_along_y_percent", "the_B–N_bond_that_stretches_most_ang", "gap_eV"], "rows": ["0.0 | -0.01 | 0.0 | 0.0 | 0.0 | 0.0 | 1.561 | 5.72", "1.0 | 9.27 | 1.7 | 0.8 | -0.1 | 0.0 | 1.573 | 5.71", "2.5 | 22.3 | 10.4 | 2.1 | -0.3 | -0.1 | 1.593 | 5.7", "5.0 | 41.2 | 39.6 | 4.2 | -0.5 | -0.3 | 1.632 | 5.68", "7.5 | 56.3 | 84.2 | 6.4 | -0.7 | -0.4 | 1.677 | 5.67", "8.8 | 61.4 | 110.9 | 7.4 | -0.8 | -0.4 | 1.709 | 5.67", "10.0 | 65.8 | 139.7 | 8.5 | -0.9 | -0.5 | 1.738 | 5.51", "11.2 | 66.2 | 169.6 | 9.7 | -1.0 | -0.5 | 1.785 | 5.42", "11.9 | 65.9 | 184.4 | 10.2 | -1.0 | -0.5 | 1.807 | 5.36", "12.5 | 62.0 | 198.9 | 10.8 | -1.1 | -0.4 | 1.846 | 5.27"]}, "tests_of_stability_r2SCAN": {"columns": ["strain_percent", "lowest_phonon", "stiffness_of_the_softest_long_wave_GPa"], "rows": ["10.0 | 9.70 THz at q = (0, 0, 0.5) | 181.2"]}, "path_PBEsol_strain_percent_and_stress_GPa": "0.0 -0.01; 1.0 9.03; 2.5 21.8; 5.0 40.7; 7.5 56.4; 10.0 67.8; 12.5 72.0; 12.8 71.9; 13.1 71.7; 13.8 69.6", "path_RPBE_strain_percent_and_stress_GPa": "0.0 -0.01; 1.0 8.54; 2.5 20.6; 5.0 38.1; 7.5 52.2; 8.8 57.1; 10.0 61.3; 10.8 61.7; 11.7 61.8; 12.1 61.1; 12.5 59.1", "at_the_highest_stress_r2SCAN": {"space_group": "Cmc2_1 (36)", "stresses_xx_yy_zz_yz_xz_xy_GPa_tension_positive": [-0.05, 0.0, 66.2, 0.0, 0.0, 0.0], "bonds_in_the_cell_with_their_lengths_unstrained_and_here_ang": ["2 B–N: 1.56 to 1.78", "4 B–N: 1.56 to 1.56", "2 B–N: 1.58 to 1.55"], "structure": {"cell_ang": [[-1.26, 0.0, 2.451], [2.519, 0.0, 0.0], [0.0, 4.189, 0.0]], "atoms_ang": ["B 1.260 0.013 0.869", "B 0.000 2.108 1.582", "N 1.260 1.566 0.831", "N 0.000 3.661 1.620"]}}, "gaps_there_on_HSE06's_mesh_eV": {"HSE06": 6.39, "r2SCAN": 5.46}, "run_times": ["r²SCAN relaxation of the crystal, in VASP (4 atoms): 133 s on 16 vCPUs (AMD EPYC).", "r²SCAN relaxations along the path, in VASP (4 atoms): 741 s on 16 vCPUs (AMD EPYC).", "HSE06 single point at the peak, in VASP (4 atoms): 430 s on 32 vCPUs (AMD EPYC).", "r²SCAN single point at the peak, in VASP (4 atoms): 11 s on 16 vCPUs (Intel Xeon).", "r²SCAN phonons and stiffness of the unstrained crystal, in VASP (32 atoms): 1,025 s on 32 vCPUs (Intel Xeon).", "r²SCAN phonons and stiffness of the strained crystal, in VASP (32 atoms): 866 s on 32 vCPUs (Intel Xeon).", "PBEsol relaxation of the crystal, in VASP (4 atoms): 25 s on 16 vCPUs (AMD EPYC).", "PBEsol relaxations along the path, in VASP (4 atoms): 442 s on 16 vCPUs (AMD EPYC).", "RPBE relaxation of the crystal, in VASP (4 atoms): 20 s on 16 vCPUs (AMD EPYC).", "RPBE relaxations along the path, in VASP (4 atoms): 255 s on 16 vCPUs (AMD EPYC)."]}